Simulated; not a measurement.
{"formula": "YAgIn3", "space_group": "I4mm", "property": "plasma frequency and Fermi velocity", "method": {"name": "r²SCAN", "program": "The DFT code and BoltzTraP2 26.3.1", "known_error": "In our tests on 28 metals, its plasma frequencies missed the measured ones by 13% in the median and were mostly too high, most of all in the magnets Fe and FeSn, at 1.7 and 2.6 times the measured."}, "notes": ["BoltzTraP2 interpolated the bands from 387 irreducible k-points. The sums over the Fermi surface are at 300 K, without spin–orbit coupling. The plasma frequency is Drude's, unscreened. All electrons are taken to have one mean free path λ, which isn't calculated. Correlations that make electrons heavier are left out."], "structure": {"cell": {"a": 4.426, "c": 12.4}, "sites": [["Y", "2a", 0, 0, 0], ["Ag", "2a", 0, 0, 0.3952], ["In", "2a", 0, 0, 0.6046], ["In", "4b", 0, 0.5, 0.2612]], "relaxed_in": "r²SCAN", "starting_structure": "a guess, made by putting other elements into a known structure and scaling its cell"}, "values": {"plasma_frequency_eV": 3.86, "rms_fermi_velocity_1e5_m_per_s": 8.36, "resistivity_times_mean_free_path_1e-16_ohm_m2": 29.7, "lowest_plasma_frequency_eV": 2.46, "highest_plasma_frequency_eV": 4.4, "resistivity_times_mean_free_path_along_best_axis_1e-16_ohm_m2": 23.6, "resistivity_times_mean_free_path_along_worst_axis_1e-16_ohm_m2": 61.2}, "ground_state": {"method": "r²SCAN", "program": "dft", "energy_above_hull_meV_per_atom": 116, "magnetic_order": "none"}, "notes_on_the_results": {"notes": ["The plasma frequency is 4.40 eV in the ab plane and 2.46 along c, with a root mean square of 3.86. On their own k-mesh, these sums have 0.20 states per eV and atom at the Fermi level.", "The resistivity times λ is 23.6 × 10⁻¹⁶ Ω m² in the ab plane and 61.2 along c, with a harmonic mean of 29.7."]}, "run_times": {"this_property": ["r²SCAN single point with band energies, 4 runs (5 atoms, 400 k-points): from 15 s (bands at 65 k-points) to 29 s (bands at 320 k-points) on 4 vCPUs (AMD EPYC), summing to 93 s.", "r²SCAN single point with band energies (5 atoms, 400 k-points, bands at 387 k-points): 8 s on 16 vCPUs (AMD EPYC).", "BoltzTraP2, band interpolation and Boltzmann transport, 3 runs (5 atoms, 3 bands): from 9 s (387 irreducible k-points) to 11 s (161 irreducible k-points) on 4 vCPUs (AMD EPYC), summing to 30 s.", "Together these used 10 vCPU-minutes."]}}